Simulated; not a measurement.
{"property": "how strain changes a point defect's energies", "host": "3C-SiC", "formula": "SiC", "defect": "Cu on a site of Si", "symbol": "Cu_Si", "method": "Plane-wave PAW DFT, in a supercell of 256 sites with one k-point away from Γ, Gaussian smearing of 0.01 eV and no symmetry, at 0 K and without vibrations, dispersion or spin–orbit coupling. Each charge starts from its own lowest site, structure and spin, which a search of many sites, rebonded shapes and random moves had found in r²SCAN and HSE06, without strain. Other low shapes or spins were tried again here, and any that came lower was taken. HSE06 relaxed the atoms to 0.005 eV/Å without strain, and to 0.01 at each strain of the series. DD-r²SCAN and r²SCAN each moved the atoms again, without strain. Each method has its own lattice and elastic constants, and its cutoff's middle is 390 eV in HSE06, 450 eV in DD-r²SCAN and 450 eV in r²SCAN. DD-r²SCAN is a dielectric-dependent global hybrid on r²SCAN, whose 15.3% of exact exchange is the inverse of r²SCAN's optical permittivity. G₀W₀ gives only the slope of the host's gap, on r²SCAN's orbitals and lattice and among 6×6×6 k-points. Each relaxed cell was searched for lower electronic states, with an open shell's net spin held. A strained one starts from the unstrained structure and magnetic order, so another form may come lower under strain. Dipoles come from the stress less the perfect supercell's, averaged over the defect's own symmetry. Charged formation energies have Kumagai and Oba's correction, with r²SCAN's static permittivity and its slope in the strain. Their dipoles take the band edge's own slope, in place of the program's estimated offset.", "known_error": "Against measurements, and as a share of their mean size, HSE06 missed the volumes of 12 dopants in Si, Ge, GaAs and diamond by 20% on average, the pressure shifts of 16 levels in Si, Ge, GaAs and InP by 19%, and the traceless dipoles of 6 defects in Si and diamond by 26%, with every clear sign right. Most of those levels' shifts are largely the band's own. No other host was checked, and so no oxide or nitride.", "definitions": "Strain and stress are positive in tension. The conventional cell's a lies along x and its b in the plane of x and y, and tensors are listed as xx, yy, zz, yz, xz and xy. The elastic dipole is minus the formation energy's slope in the strain, with the atoms' chemical potentials fixed. The relaxation volume is that energy's slope in the pressure, where 1 Å³ is 6.24 meV/GPa. It's the crystal's change of volume at a fixed number of sites. An atom's listed neighbours are only its nearest, and may leave out bonds that are over about a tenth longer. A charged defect's values depend on where its electrons go, and have the Fermi level tied to the valence band's top unless they name the conduction band. Where a strain splits either edge, dipoles and slopes take its mean, while the series takes the highest valence state and the lowest conduction one. Under biaxial strain the crystal is a film on the named plane with a free face, and under uniaxial stress a bar along the named direction with free sides, both by linear elasticity. Planes or directions that are alike in HSE06 are listed apart where another method tells them apart. They may be alike only by chance. Otherwise that method's state has less symmetry, or a slight distortion was averaged away in HSE06, and then which of them is singled out is arbitrary. Slopes are for the printed orientation under each equivalent plane or direction. The series takes at each sign the one that lowers the energy most, as if the defect could turn. Each charge is oriented and turned by itself, so the difference of two charges' printed slopes needn't be a level's.", "notes": ["At the charge +1: Another spin lay close in the search, so the spin is uncertain.", "At the charge -1: Another spin lay close in the search, so the spin is uncertain.", "By the search it can also take the charge -2, at which it wasn't strained.", "In r²SCAN the dipole of the charge -1 has other axes than in HSE06, so that state has turned or taken another distortion.", "At a biaxial strain of -1% in HSE06, the charge -1 may have changed its form, as its energy is 17 meV lower than the stresses account for.", "At a biaxial strain of +1% in HSE06, the charge -1 may have changed its form, as its energy is 21 meV lower than the stresses account for.", "At a uniaxial strain of +1% in HSE06, the charge -1 may have changed its form, as its energy is 18 meV lower than the stresses account for."], "host_crystal": {"space_group": "F-43m", "a_b_c_Å": {"HSE06": [4.349, 4.349, 4.349], "DD-r²SCAN": [4.344, 4.344, 4.344], "r²SCAN": [4.357, 4.357, 4.357]}, "volume_per_atom_Å3": {"HSE06": 10.28, "DD-r²SCAN": 10.25, "r²SCAN": 10.34}, "bulk_modulus_GPa": {"HSE06": 232, "DD-r²SCAN": 235, "r²SCAN": 226}, "elastic_constants_in_HSE06_GPa": {"C11": 416, "C12": 140, "C44": 259}, "band_gap_eV": {"HSE06": 2.22, "DD-r²SCAN": 2.6, "r²SCAN": 1.72}, "gap_under_pressure_meV_per_GPa": {"HSE06": -2.6, "DD-r²SCAN": -1.9, "r²SCAN": -2.8, "G₀W₀": -0.7}, "dipole_to_add_per_unit_charge_for_the_conduction_band_in_HSE06_eV": [-0.6, -0.6, -0.6, 0.0, 0.0, 0.0]}, "states": [{"charge": 1, "net_spin_μB": 2, "structure_in_HSE06": {"point_group_within_0.04_Å": "3m", "in_words": "One Cu has 4 C at 2.00 to 2.02 Å, and lies on a site of Si, which in the perfect crystal has 4 neighbours at a mean 1.88 Å. The largest moments, in μB, are 0.43 on Cu, 0.31 on C, 0.30 on C and 0.30 on C.", "nearest_atoms_Å": ["Cu 0.00 0.00 0.00", "C 1.20 1.13 1.13", "C -1.13 1.13 -1.20", "C -1.13 -1.20 1.13", "C 1.17 -1.17 -1.17"]}, "Bader_charges_and_volumes_in_HSE06": "Cu +0.61 e and 10.8 Å³; the perfect host's C -2.86 e and 16.3 Å³; the perfect host's Si +2.86 e and 4.3 Å³", "elastic_dipole_eV": {"HSE06": [4.3, 4.3, 4.3, -2.5, 2.5, 2.5], "DD-r²SCAN": [4.1, 4.1, 4.1, -2.5, 2.5, 2.5], "r²SCAN": [3.8, 3.8, 3.8, -2.4, 2.4, 2.4]}, "relaxation_volume_Å3": {"HSE06": 2.9, "DD-r²SCAN": 2.8, "r²SCAN": 2.7}, "relaxation_volume_with_the_Fermi_level_at_the_conduction_band_Å3": {"HSE06": 2.5, "DD-r²SCAN": 2.5, "r²SCAN": 2.2}, "slopes_of_the_formation_energy": {"meV_per_%_of_biaxial_strain": {"(0 0 1), (0 1 0), (1 0 0)": {"HSE06": -57, "DD-r²SCAN": -55, "r²SCAN": -51}}, "meV_per_%_of_strain_under_uniaxial_stress": {"[1 1 0], [0 1 -1], [1 0 1]": {"HSE06": -53, "DD-r²SCAN": -52, "r²SCAN": -49}, "[1 -1 0], [1 0 -1], [0 1 1]": {"HSE06": -7, "DD-r²SCAN": -6, "r²SCAN": -5}}}}, {"charge": 0, "net_spin_μB": 3, "structure_in_HSE06": {"point_group_within_0.04_Å": "-43m", "in_words": "One Cu has 4 C at 2.01 Å, and lies on a site of Si, which in the perfect crystal has 4 neighbours at a mean 1.88 Å. The largest moments, in μB, are 0.72 on Cu, 0.32 on C, 0.32 on C and 0.32 on C.", "nearest_atoms_Å": ["Cu 0.00 0.00 0.00", "C 1.16 1.16 1.16", "C 1.16 -1.16 -1.16", "C -1.16 1.16 -1.16", "C -1.16 -1.16 1.16"]}, "Bader_charges_and_volumes_in_HSE06": "Cu +0.63 e and 10.7 Å³", "elastic_dipole_eV": {"HSE06": [4.9, 4.9, 4.9, 0.0, 0.0, 0.0], "DD-r²SCAN": [4.8, 4.8, 4.8, 0.0, 0.0, 0.0], "r²SCAN": [4.3, 4.3, 4.3, 0.0, 0.0, 0.0]}, "relaxation_volume_Å3": {"HSE06": 3.4, "DD-r²SCAN": 3.3, "r²SCAN": 3.1}, "slopes_of_the_formation_energy": {"meV_per_%_of_biaxial_strain": {"(0 0 1), (0 1 0), (1 0 0)": {"HSE06": -65, "DD-r²SCAN": -64, "r²SCAN": -59}}, "meV_per_%_of_strain_under_uniaxial_stress": {"[1 1 0], [1 -1 0], [1 0 -1], [0 1 1], [0 1 -1], [1 0 1]": {"HSE06": -34, "DD-r²SCAN": -34, "r²SCAN": -31}}}}, {"charge": -1, "net_spin_μB": 2, "structure_in_HSE06": {"point_group_within_0.04_Å": "3m", "in_words": "One Cu has 4 C at 1.99 to 2.02 Å, and lies on a site of Si, which in the perfect crystal has 4 neighbours at a mean 1.88 Å. The largest moments, in μB, are 0.62 on Cu, 0.25 on C, 0.25 on C and 0.24 on C.", "nearest_atoms_Å": ["Cu 0.00 0.00 0.00", "C -1.15 -1.15 1.15", "C 1.20 1.20 1.10", "C 1.20 -1.10 -1.20", "C -1.10 1.20 -1.20"]}, "Bader_charges_and_volumes_in_HSE06": "Cu +0.64 e and 10.6 Å³", "elastic_dipole_eV": {"HSE06": [5.6, 5.6, 5.6, -2.6, -2.6, 2.6], "DD-r²SCAN": [5.6, 5.6, 5.6, -2.6, -2.6, 2.6], "r²SCAN": [2.8, 6.2, 6.2, -3.7, 0.0, 0.0]}, "relaxation_volume_Å3": {"HSE06": 3.9, "DD-r²SCAN": 3.8, "r²SCAN": 3.6}, "relaxation_volume_with_the_Fermi_level_at_the_conduction_band_Å3": {"HSE06": 4.3, "DD-r²SCAN": 4.1, "r²SCAN": 4.0}, "slopes_of_the_formation_energy": {"meV_per_%_of_biaxial_strain": {"(0 0 1), (0 1 0)": {"HSE06": -74, "DD-r²SCAN": -75, "r²SCAN": -50}, "(1 0 0)": {"HSE06": -74, "DD-r²SCAN": -75, "r²SCAN": -105}}, "meV_per_%_of_strain_under_uniaxial_stress": {"[1 1 0], [1 0 -1]": {"HSE06": -63, "DD-r²SCAN": -64, "r²SCAN": -26}, "[1 -1 0], [1 0 1]": {"HSE06": -15, "DD-r²SCAN": -16, "r²SCAN": -26}, "[0 1 1]": {"HSE06": -15, "DD-r²SCAN": -16, "r²SCAN": -21}, "[0 1 -1]": {"HSE06": -63, "DD-r²SCAN": -64, "r²SCAN": -91}}}}], "levels": [{"transition": "(+1/0)", "above_the_valence_band_eV": {"HSE06": 0.18, "DD-r²SCAN": 0.29, "r²SCAN": 0.05}, "growth_of_its_distance_from_the_valence_band_meV_per_GPa": {"HSE06": 3, "DD-r²SCAN": 3, "r²SCAN": 2}, "growth_of_its_distance_from_the_conduction_band_meV_per_GPa": {"HSE06": -5, "DD-r²SCAN": -5, "r²SCAN": -5}}, {"transition": "(0/-1)", "above_the_valence_band_eV": {"HSE06": 1.38, "DD-r²SCAN": 1.54, "r²SCAN": 1.1}, "growth_of_its_distance_from_the_valence_band_meV_per_GPa": {"HSE06": 3, "DD-r²SCAN": 3, "r²SCAN": 3}, "growth_of_its_distance_from_the_conduction_band_meV_per_GPa": {"HSE06": -6, "DD-r²SCAN": -5, "r²SCAN": -6}}], "agreement_of_the_methods": "Each of the defect's volumes and slopes has 3 methods. Of the 17 that aren't close to zero, they agree on every sign, and their range is a median 10% of the largest size. They agree on the order of the charges' volumes.", "series_in_HSE06": {"hydrostatic_pressure": {"volume_change_%": [-1.5, 0.0, 1.5], "pressure_GPa": [3.59, 0.0, -3.38], "band_gap_eV": [2.214, 2.224, 2.232], "charge_+1": {"change_in_formation_energy_meV": [64, 0, -65], "the_same_at_the_conduction_band_meV": [54, 0, -57], "mean_distance_from_Cu_to_its_4_nearest_C_Å": [1.99, 2.005, 2.02]}, "charge_0": {"change_in_formation_energy_meV": [73, 0, -74], "mean_distance_from_Cu_to_its_4_nearest_C_Å": [1.995, 2.008, 2.023]}, "charge_-1": {"change_in_formation_energy_meV": [84, 0, -84], "mean_distance_from_Cu_to_its_4_nearest_C_Å": [1.996, 2.009, 2.023]}, "(+1/0)_above_the_valence_band_eV": [0.186, 0.177, 0.168], "(0/-1)_above_the_valence_band_eV": [1.388, 1.377, 1.367]}, "biaxial_strain_on_(0 0 1)_unless_another_is_named": {"strain_%": [-2.0, -1.0, 0.0, 1.0, 2.0], "stress_GPa": [-9.89, -4.78, 0.0, 4.47, 8.65], "volume_change_per_unit_strain": 1.33, "band_gap_eV": [2.02, 2.123, 2.224, 2.052, 1.89], "rise_of_the_valence_top_beyond_its_mean_slope_meV": [89, 42, 0, 77, 153], "what_spin–orbit_coupling_would_add_to_that_rise_meV": [-1, -1, 0, -5, -6], "charge_+1": {"change_in_formation_energy_meV": [101, 67, 0, -8, -67], "the_same_at_the_conduction_band_meV": [-103, -33, 0, -180, -401], "mean_distance_from_Cu_to_its_4_nearest_C_Å": [1.976, 1.989, 2.005, 2.014, 2.024]}, "charge_0": {"change_in_formation_energy_meV": [107, 59, 0, -70, -149], "mean_distance_from_Cu_to_its_4_nearest_C_Å": [1.985, 1.996, 2.008, 2.021, 2.034]}, "charge_-1": {"change_in_formation_energy_meV": [-102, -30, 0, -194, -391], "mean_distance_from_Cu_to_its_4_nearest_C_Å": [1.983, 1.994, 2.009, 2.021, 2.033]}, "(+1/0)_above_the_valence_band_eV": [0.183, 0.169, 0.177, 0.115, 0.095], "(0/-1)_above_the_valence_band_eV": [1.168, 1.287, 1.377, 1.253, 1.136]}, "uniaxial_stress_along_[1 1 0]_unless_another_is_named": {"strain_%": [-1.0, 0.0, 1.0], "stress_GPa": [-5.02, 0.0, 4.76], "volume_change_per_unit_strain": 0.7, "band_gap_eV": [2.122, 2.224, 2.128], "rise_of_the_valence_top_beyond_its_mean_slope_meV": [70, 0, 40], "what_spin–orbit_coupling_would_add_to_that_rise_meV": [-6, 0, -4], "charge_+1": {"direction": ["[1 -1 0]", null, "[1 1 0]"], "change_in_formation_energy_meV": [52, 0, -17], "the_same_at_the_conduction_band_meV": [-50, 0, -112], "mean_distance_from_Cu_to_its_4_nearest_C_Å": [1.995, 2.005, 2.012]}, "charge_0": {"change_in_formation_energy_meV": [31, 0, -37], "mean_distance_from_Cu_to_its_4_nearest_C_Å": [2.003, 2.008, 2.015]}, "charge_-1": {"direction": ["[1 -1 0]", null, "[1 1 0]"], "change_in_formation_energy_meV": [-63, 0, -139], "mean_distance_from_Cu_to_its_4_nearest_C_Å": [2.003, 2.009, 2.016]}, "(+1/0)_above_the_valence_band_eV": [0.156, 0.177, 0.156], "(0/-1)_above_the_valence_band_eV": [1.283, 1.377, 1.276]}}, "run_times": ["r²SCAN relaxation and search for lower states of the perfect supercell, in the DFT code (256 atoms): 128 s on 8 vCPUs (AMD EPYC).", "r²SCAN relaxation, in the DFT code, 4 runs (256 atoms): 112 to 478 s each on 8 vCPUs (AMD EPYC, Intel Xeon).", "HSE06 relaxation and search for lower states of the perfect supercell, in the DFT code (256 atoms): 32 s on one H200.", "HSE06 relaxation, in the DFT code, 4 runs (256 atoms): 13 to 23 s each on one H200.", "HSE06 relaxation and search for lower states, in the DFT code, 4 runs (256 atoms): 34 to 44 s each on one H200.", "HSE06 relaxations and searches for lower states under strain of the perfect supercell, in the DFT code, 3 runs (256 atoms): 43 to 71 s each on one H200.", "HSE06 relaxations and searches for lower states under strain of the perfect supercell, in the DFT code (256 atoms): 48 s on one H100.", "HSE06 relaxations and searches for lower states under strain, in the DFT code, 3 runs (256 atoms): 154 to 257 s each on one H200.", "DD-r²SCAN relaxation and search for lower states of the perfect supercell, in the DFT code (256 atoms): 35 s on one H200.", "DD-r²SCAN relaxation and search for lower states, in the DFT code, 3 runs (256 atoms): 50 to 55 s each on one H200.", "r²SCAN relaxation and search for lower states, in the DFT code, 3 runs (256 atoms): 384 to 446 s each on 8 vCPUs (AMD EPYC, Intel Xeon)."]}